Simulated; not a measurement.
{"formula": "Fr2TlGaCl6", "space_group": "Fm-3m", "property": "Bader charges", "method": {"name": "r²SCAN+rVV10, with Bader's analysis of the density", "program": "our DFT code", "known_error": "In our tests on over 100 crystals, our DFT code's and VASP's mean charges of an element differed by 0.01 e in the median, and by about 0.3 e at most, in perchlorates, where our DFT code's match a calculation with all the electrons."}, "notes": ["A Bader charge is not an oxidation state: in a salt it's usually smaller, and in an alloy it also counts how the atoms share the space.", "Our own script averages the atoms' charges, and gives any maximum of the density on a bond between two like atoms of a non-metal or metalloid to those atoms.", "The values leave out spin–orbit coupling.", "The remaining notes are on the crystal's structure and ground state.", "Nearly all the compounds of Fr from which the hull is built are copies of like elements' compounds, so a missing competing phase is likelier than usual.", "Without spin–orbit coupling, the gap in r²SCAN+rVV10 of a halide of Tl or Pb is typically about 10% too narrow."], "structure": {"cell": {"a": 10.752}, "sites": [["Fr", "8c", 0.25, 0.25, 0.25], ["Tl", "4a", 0, 0, 0], ["Ga", "4b", 0.5, 0.5, 0.5], ["Cl", "24e", 0.2792, 0, 0]], "relaxed_in": "r²SCAN+rVV10", "starting_structure": "a guess, made by putting other elements into another crystal's structure, with its cell estimated from like compounds, by learned potentials and a fit to DFT's volumes"}, "values": {"mean_charges_e": {"Fr": 0.89, "Tl": 0.76, "Ga": 1.68, "Cl": -0.71}, "mean_basin_volumes_Å3": {"Fr": 43.3, "Tl": 28.2, "Ga": 9.1, "Cl": 31.1}}, "ground_state": {"method": "r²SCAN+rVV10", "program": "our DFT code", "energy_above_hull_meV_per_atom": 21, "magnetic_order": "none"}, "run_times": {"this_property": ["Our DFT code, r²SCAN+rVV10 single point with Bader charges (10 atoms, 5×5×5 k-mesh): 12 s on 4 vCPUs (AMD EPYC)."]}}